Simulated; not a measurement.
{"series": "Wet etching by OH⁻, with 3 further water molecules: Si(SiH₃)–SiH₃, with OH or F on the centre", "what_changes": "the number of F groups on the centre", "about": "These values are gathered from the members' own records, and the series may have further members that aren't given here. A pair of members is compared in the methods that have both. The methods disagree on it if two put it in opposite orders, each by more than any stated margin, and it's otherwise too close to tell if one is within that margin. Signs are counted likewise. A percentage is null where the mean size is within the margin. Agreement between methods doesn't show that they're right.", "quantities": [{"quantity": "the free-energy barrier at 25 °C, in kJ/mol, as the largest rise from the separate reactants, their complex or an intermediate", "methods_and_checks": ["Each cluster is a free molecule, whose name gives the bond that breaks after a dash, or as atoms 1 and 2 of its SMILES, and one step's rate isn't a film's etch rate. The functionals' values are def2-TZVPD single points by PySCF 2.15.1, in SMD water unless another continuum is named, on B3LYP-D4's structures, which a learned potential proposed, and with B3LYP-D4's vibrations. Any CCSD(T) is Psi4 1.11's DLPNO, with MP2's correction to the basis limit and ωB97M-V's solvation. The separate reactants are the cluster alone, and the etchant with its waters, each at 1 mol/L but for water, which is pure. Every method's barrier is along the path whose top is the lowest found by ωB97M-V, though it may start from a minimum beside that path, and every method's highest free energy is on that same path, which needn't be the lowest by the other methods. These calculations missed their check against measurements. ωB97M-V's barriers are 13 kJ/mol (17%) off on average for molecules in water, and order 49 of 53 clearly different pairs rightly, but its differences are about as far off as the measured ones are large. Against films' etch rates it's 27 kJ/mol (30%) off for Si, Ge and their compounds, and 44 (54%) too low for metals' oxides. It orders only 24 of 35 clear pairs of films rightly, and wrongly makes nitride faster than silica in dilute HF, and Ge slower than Si in H₂O₂.", "Water's own path also runs in such a bath, so a barrier above water's doesn't mean that this etchant slows the step."], "members": [{"member": "Si(SiH₃)(OH)₂–SiH₃", "note": "Associative.", "ωB97M-V": 44.3, "PBE0-D3(BJ)": 53.4, "r²SCAN-D4": 50.4, "LC-ωPBE-D3(BJ)": 45.9, "CCSD(T)": 51.3, "ωB97M-V in C-PCM": 44.7}, {"member": "Si(SiH₃)(OH)F–SiH₃", "note": "Associative.", "ωB97M-V": 42.9, "PBE0-D3(BJ)": 43.2, "r²SCAN-D4": 38.8, "LC-ωPBE-D3(BJ)": 42.9, "CCSD(T)": 52.9, "ωB97M-V in C-PCM": 36.8}, {"member": "Si(SiH₃)F₂–SiH₃", "note": "Associative.", "ωB97M-V": 43.4, "PBE0-D3(BJ)": 41.2, "r²SCAN-D4": 40.4, "LC-ωPBE-D3(BJ)": 59.8, "CCSD(T)": 44.6, "ωB97M-V in C-PCM": 39.7}], "agreement": {"margin": 4.0, "all methods": {"on_each_member's_sign": {"agree": 3, "disagree": 0}, "on_each_pair's_order": {"agree": 0, "disagree": 2, "too_close_to_tell": 1}}, "PBE0-D3(BJ) against ωB97M-V": {"on_each_member's_sign": {"agree": 3, "disagree": 0}, "on_each_pair's_order": {"agree": 0, "disagree": 0, "too_close_to_tell": 3}, "mean_difference": 2.4, "mean_absolute_difference_as_percent_of_the_mean_size": 8.9, "mean_absolute_difference_in_changes_between_members_as_percent_of_their_mean_size": null}, "r²SCAN-D4 against ωB97M-V": {"on_each_member's_sign": {"agree": 3, "disagree": 0}, "on_each_pair's_order": {"agree": 0, "disagree": 0, "too_close_to_tell": 3}, "mean_difference": -0.333, "mean_absolute_difference_as_percent_of_the_mean_size": 10.1, "mean_absolute_difference_in_changes_between_members_as_percent_of_their_mean_size": null}, "LC-ωPBE-D3(BJ) against ωB97M-V": {"on_each_member's_sign": {"agree": 3, "disagree": 0}, "on_each_pair's_order": {"agree": 0, "disagree": 0, "too_close_to_tell": 3}, "mean_difference": 6.0, "mean_absolute_difference_as_percent_of_the_mean_size": 13.8, "mean_absolute_difference_in_changes_between_members_as_percent_of_their_mean_size": null}, "CCSD(T) against ωB97M-V": {"on_each_member's_sign": {"agree": 3, "disagree": 0}, "on_each_pair's_order": {"agree": 0, "disagree": 0, "too_close_to_tell": 3}, "mean_difference": 6.07, "mean_absolute_difference_as_percent_of_the_mean_size": 13.9, "mean_absolute_difference_in_changes_between_members_as_percent_of_their_mean_size": null}, "ωB97M-V in C-PCM against ωB97M-V": {"on_each_member's_sign": {"agree": 3, "disagree": 0}, "on_each_pair's_order": {"agree": 0, "disagree": 0, "too_close_to_tell": 3}, "mean_difference": -3.13, "mean_absolute_difference_as_percent_of_the_mean_size": 7.8, "mean_absolute_difference_in_changes_between_members_as_percent_of_their_mean_size": null}}}, {"quantity": "the path's highest free energy above the separate reactants at 25 °C, in kJ/mol", "methods_and_checks": ["Each cluster is a free molecule, whose name gives the bond that breaks after a dash, or as atoms 1 and 2 of its SMILES, and one step's rate isn't a film's etch rate. The functionals' values are def2-TZVPD single points by PySCF 2.15.1, in SMD water unless another continuum is named, on B3LYP-D4's structures, which a learned potential proposed, and with B3LYP-D4's vibrations. Any CCSD(T) is Psi4 1.11's DLPNO, with MP2's correction to the basis limit and ωB97M-V's solvation. The separate reactants are the cluster alone, and the etchant with its waters, each at 1 mol/L but for water, which is pure. Every method's barrier is along the path whose top is the lowest found by ωB97M-V, though it may start from a minimum beside that path, and every method's highest free energy is on that same path, which needn't be the lowest by the other methods. These calculations missed their check against measurements. ωB97M-V's barriers are 13 kJ/mol (17%) off on average for molecules in water, and order 49 of 53 clearly different pairs rightly, but its differences are about as far off as the measured ones are large. Against films' etch rates it's 27 kJ/mol (30%) off for Si, Ge and their compounds, and 44 (54%) too low for metals' oxides. It orders only 24 of 35 clear pairs of films rightly, and wrongly makes nitride faster than silica in dilute HF, and Ge slower than Si in H₂O₂.", "Water's own path also runs in such a bath, so a barrier above water's doesn't mean that this etchant slows the step."], "members": [{"member": "Si(SiH₃)(OH)₂–SiH₃", "ωB97M-V": 33.4, "PBE0-D3(BJ)": 39.0, "r²SCAN-D4": 31.2, "LC-ωPBE-D3(BJ)": 41.5, "CCSD(T)": 40.2, "ωB97M-V in C-PCM": 28.2}, {"member": "Si(SiH₃)(OH)F–SiH₃", "ωB97M-V": 17.5, "PBE0-D3(BJ)": 17.5, "r²SCAN-D4": 8.7, "LC-ωPBE-D3(BJ)": 22.3, "CCSD(T)": 24.7, "ωB97M-V in C-PCM": 8.9}, {"member": "Si(SiH₃)F₂–SiH₃", "ωB97M-V": 31.5, "PBE0-D3(BJ)": 37.3, "r²SCAN-D4": 28.7, "LC-ωPBE-D3(BJ)": 35.5, "CCSD(T)": 40.5, "ωB97M-V in C-PCM": 31.9}], "agreement": {"margin": 4.0, "all methods": {"on_each_member's_sign": {"agree": 3, "disagree": 0}, "on_each_pair's_order": {"agree": 2, "disagree": 0, "too_close_to_tell": 1}}, "PBE0-D3(BJ) against ωB97M-V": {"on_each_member's_sign": {"agree": 3, "disagree": 0}, "on_each_pair's_order": {"agree": 2, "disagree": 0, "too_close_to_tell": 1}, "mean_difference": 3.8, "mean_absolute_difference_as_percent_of_the_mean_size": 13.8, "mean_absolute_difference_in_changes_between_members_as_percent_of_their_mean_size": 36.5}, "r²SCAN-D4 against ωB97M-V": {"on_each_member's_sign": {"agree": 3, "disagree": 0}, "on_each_pair's_order": {"agree": 2, "disagree": 0, "too_close_to_tell": 1}, "mean_difference": -4.6, "mean_absolute_difference_as_percent_of_the_mean_size": 16.7, "mean_absolute_difference_in_changes_between_members_as_percent_of_their_mean_size": 41.5}, "LC-ωPBE-D3(BJ) against ωB97M-V": {"on_each_member's_sign": {"agree": 3, "disagree": 0}, "on_each_pair's_order": {"agree": 2, "disagree": 0, "too_close_to_tell": 1}, "mean_difference": 5.63, "mean_absolute_difference_as_percent_of_the_mean_size": 20.5, "mean_absolute_difference_in_changes_between_members_as_percent_of_their_mean_size": 25.8}, "CCSD(T) against ωB97M-V": {"on_each_member's_sign": {"agree": 3, "disagree": 0}, "on_each_pair's_order": {"agree": 2, "disagree": 0, "too_close_to_tell": 1}, "mean_difference": 7.67, "mean_absolute_difference_as_percent_of_the_mean_size": 27.9, "mean_absolute_difference_in_changes_between_members_as_percent_of_their_mean_size": 13.8}, "ωB97M-V in C-PCM against ωB97M-V": {"on_each_member's_sign": {"agree": 3, "disagree": 0}, "on_each_pair's_order": {"agree": 2, "disagree": 0, "too_close_to_tell": 1}, "mean_difference": -4.47, "mean_absolute_difference_as_percent_of_the_mean_size": 17.2, "mean_absolute_difference_in_changes_between_members_as_percent_of_their_mean_size": 56.6}}}]}